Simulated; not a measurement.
{"property": "ideal shear strength", "host": "Ti2N", "host_structure": "anti-rutile-type", "load": "shear on (1 1 0) along [0 0 1]", "series": ["Ideal strengths of anti-rutile-type Ti2N", "The ideal strength of anti-rutile-type crystals in shear on (1 1 0) along [0 0 1]"], "definition": "The crystal's (1 1 0) planes, whose normal is z, are sheared evenly towards [0 0 1], which is x, with its atoms and the other five stresses relaxed. The ideal strength is the first peak of the true stress against the engineering strain, along a path that keeps the cell's periodicity and the symmetry that the load leaves. It is an upper bound for a crystal with no defects, and real ones usually fail far below it.", "method": "r²SCAN, PBEsol and RPBE each relaxed the crystal and followed its own path, in VASP 6.6.1 (a patched build), in a cell of 6 atoms with 1,372 k-points and Methfessel–Paxton smearing of 0.2 eV. All values are from plane waves to 600 eV and the PAW datasets Ti_sv_GW and N_GW_new. Stresses were corrected for the basis's Pulay stress. An optimiser of ours relaxed whatever the load's symmetry leaves free, until what was left should change the stress by about 1% or 0.02 GPa, though a point, even the peak, can be some 6% high where the crystal is about to give way. The highest point was then nudged, within that symmetry, and relaxed again more tightly. A fall of under 2% or 0.12 GPa isn't counted as a peak. The peak is the highest calculated point, so its strain can be off by half a step, and its stress can be about 2% low. The runs had no spin, and at the highest stress a start from parallel moments found no lower state. r²SCAN's path was tested near its highest stress, and further back if it was unstable there. The test took the phonons by finite displacements (Phonopy), at the 4 wavevectors of a supercell of 24 atoms with 162 k-points, and long waves in every direction from the elastic constants under that stress. It misses instabilities at other wavevectors, and any that has healed by that strain. Wavevectors are in the conventional cell's reciprocal vectors. A long wave's stiffness isn't given where a phonon at Γ is imaginary. There is no spin–orbit coupling, zero-point motion or temperature.", "known_errors": "On the cases calculated so far, the main method missed its check against published measurements, most of them taken from abstracts or at second hand: a crystal's lowest limit in shear differed from the stress at an indenter's first pop-in by 38% (1.9 GPa) at the median of 22 crystals, and was the higher in 12, and the order was right in 83% of the pairs whose measurements differ by over 30%. In a sample of cases, a finer k-mesh with less smearing moved most peaks by under 1%, but several metals' by up to 7%. Where a curve pauses, the mesh can also decide whether that pause counts as the first peak, and so change the value severalfold. Single points in a second code, our DFT code, on the same structures gave most peak stresses within 2%, and all over 1 GPa within 6%. A metal's first slope is less certain than its peak. ", "peak_stress_GPa": {"r2SCAN": 26.8, "PBEsol": 25.2, "RPBE": 23.6}, "strain_at_the_peak_percent": {"r2SCAN": 23.2, "PBEsol": 23.3, "RPBE": 24.5}, "how_the_path_ends": {"r2SCAN, PBEsol and RPBE": "The stress passes through a smooth peak."}, "earlier_instability": "In r²SCAN the path becomes unstable at very roughly 14.0% strain and 19.9 GPa, which is 74% of its highest stress, by a long elastic wave that runs along about (0, -1, 0) in x, y and z and moves the atoms along (-0.1, 0, -1). The tests place it only between 19.9 and 23.7 GPa. Beyond that the crystal would leave this path. It may fail there, or turn into a less symmetric form that carries more, which wasn't followed.", "peak_stress_over_modulus_under_this_load_r2SCAN": 0.175, "unstrained_crystal": {"space_group": "P4_2/mnm (136)", "conventional_cell_to_which_the_indices_refer": {"r2SCAN": {"a_ang": 4.935, "c_ang": 3.022}, "PBEsol": {"a_ang": 4.903, "c_ang": 3.003}, "RPBE": {"a_ang": 4.985, "c_ang": 3.052}}, "modulus_under_this_load_from_the_elastic_constants_r2SCAN_GPa": 153, "the_same_from_a_parabola_through_the_path's_first_three_points_r2SCAN_GPa": 154, "structure_r2SCAN": {"cell_ang": [[0.0, 3.489, 3.489], [0.0, -3.489, 3.489], [3.022, 0.0, 0.0]], "atoms_ang": ["Ti 0.000 0.000 2.072", "Ti 0.000 0.000 4.906", "Ti 1.511 -2.072 3.489", "Ti 1.511 2.072 3.489", "N 0.000 0.000 0.000", "N 1.511 0.000 3.489"]}}, "path_r2SCAN": {"columns": ["strain_percent", "stress_GPa", "energy_meV_per_atom", "volume_change_percent", "strain_along_z_percent", "the_Ti–N_bond_that_stretches_most_ang"], "rows": ["0.0 | 0.0 | 0.0 | 0.0 | 0.0 | 2.072", "1.4 | 2.15 | 1.1 | 0.0 | 0.0 | 2.083", "3.5 | 5.35 | 7.2 | 0.1 | 0.1 | 2.1", "7.0 | 10.6 | 28.5 | 0.2 | 0.2 | 2.132", "10.5 | 15.5 | 63.6 | 0.5 | 0.5 | 2.164", "14.0 | 19.9 | 111.3 | 0.8 | 0.9 | 2.197", "17.5 | 23.7 | 170.2 | 1.2 | 1.3 | 2.23", "21.0 | 26.3 | 238.3 | 1.6 | 1.9 | 2.261", "23.2 | 26.8 | 285.0 | 1.7 | 2.2 | 2.257", "24.5 | 26.7 | 312.9 | 1.6 | 2.3 | 2.255", "26.2 | 25.7 | 350.3 | 1.6 | 2.3 | 2.225", "28.0 | 23.8 | 385.8 | 1.6 | 2.4 | 2.189"]}, "path_PBEsol_strain_percent_and_stress_GPa": "0.0 0.0; 1.4 2.1; 3.5 5.22; 7.0 10.3; 10.5 15.1; 14.0 19.3; 17.5 22.8; 21.0 24.8; 23.3 25.2; 24.5 25.1; 26.2 24.5; 28.0 23.4", "path_RPBE_strain_percent_and_stress_GPa": "0.0 0.0; 1.4 1.91; 3.5 4.75; 7.0 9.36; 10.5 13.7; 14.0 17.6; 17.5 20.8; 21.0 23.0; 24.5 23.6; 26.2 23.2; 28.0 22.0", "at_the_highest_stress_r2SCAN": {"space_group": "C2/m (12)", "stresses_xx_yy_zz_yz_xz_xy_GPa_tension_positive": [0.0, -0.03, 0.0, 0.0, 26.8, 0.0], "bonds_in_the_cell_with_their_lengths_unstrained_and_here_ang": ["2 Ti–N: 2.07 to 2.26", "2 Ti–N: 2.07 to 2.18", "4 Ti–N: 2.07 to 2.08", "2 Ti–N: 2.07 to 2.07", "2 Ti–N: 2.07 to 1.94"], "structure": {"cell_ang": [[0.81, 3.51, 3.565], [0.81, -3.51, 3.565], [2.991, 0.0, 0.0]], "atoms_ang": ["Ti 0.590 0.000 2.098", "Ti 1.030 0.000 5.033", "Ti 2.305 -2.067 3.565", "Ti 2.305 2.067 3.565", "N 0.000 0.000 0.000", "N 2.305 0.000 3.565"]}}, "run_times": ["r²SCAN relaxation of the crystal, in VASP (6 atoms): 435 s on 32 vCPUs (AMD EPYC).", "r²SCAN relaxations along the path, in VASP, 2 runs (6 atoms): 797 to 1,397 s each on 32 vCPUs (AMD EPYC, Intel Xeon).", "r²SCAN single point at the peak, and a trial of moments, in VASP (6 atoms): 496 s on 32 vCPUs (AMD EPYC).", "r²SCAN phonons and stiffness of the unstrained crystal, in VASP (24 atoms): 3,327 s on 32 vCPUs (AMD EPYC).", "r²SCAN phonons and stiffness of the strained crystal, in VASP, 3 runs (24 atoms): 8,767 to 10,199 s each on 32 vCPUs (AMD EPYC, Intel Xeon).", "PBEsol relaxation of the crystal, in VASP (6 atoms): 79 s on 32 vCPUs (Intel Xeon).", "PBEsol relaxations along the path, in VASP (6 atoms): 1,247 s on 32 vCPUs (Intel Xeon).", "RPBE relaxation of the crystal, in VASP (6 atoms): 100 s on 32 vCPUs (AMD EPYC).", "RPBE relaxations along the path, in VASP (6 atoms): 1,073 s on 32 vCPUs (Intel Xeon)."]}